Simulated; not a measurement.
{"formula": "NiGaCr4Se8", "space_group": "F-43m", "property": "altermagnetism and spin splitting", "method": {"name": "r²SCAN", "program": "dft", "known_error": "Its classing of a given order agreed with a second analysis for all 137 antiferromagnets in our tests, so it is as sure as the calculated order and structure."}, "notes": ["These values belong to the calculated collinear order, which may well not be the real one, and another order would have others.", "The remaining notes are on the crystal's structure and ground state.", "r²SCAN's large moments can open a gap in a chalcogenide or pnictide of Fe, Co or Ni that is really a metal, as FeSe is, though a real gap may also be over twice as wide.", "r²SCAN can choose the wrong magnetic order, or give one to a crystal that really has none."], "caution": "The crystal's structure or ground state is in some doubt; see the notes after the results.", "values": {"is_altermagnet": false, "largest_spin_moment_within_a_sphere_μB": 2.89}, "structure": {"cell": {"a": 10.452}, "sites": [["Ni", "4a", 0, 0, 0], ["Ga", "4c", 0.25, 0.25, 0.25], ["Cr", "16e", 0.6301, 0.6301, 0.6301], ["Se", "16e", 0.3843, 0.3843, 0.3843], ["Se", "16e", 0.8699, 0.8699, 0.8699]], "relaxed_in": "r²SCAN", "starting_structure": "a guess, made by putting other elements into another crystal's structure, and relaxing or resizing it with learned potentials"}, "ground_state": {"method": "r²SCAN", "program": "dft", "energy_above_hull_meV_per_atom": 1, "magnetic_order": "antiferromagnetic"}, "notes_on_the_results": {"notes": ["In the calculated order, spins are opposed in 2/3 of the Cr–Cr pairs at 3.55 Å and in none at 3.85 Å. The real crystal's pattern can be another.", "It isn't an altermagnet, since a translation takes one spin's atoms to the other's, which makes the two spins' bands the same at every k-point. None of the orders that were searched is one.", "The remaining notes are on the crystal's structure and ground state.", "In its magnetic order, a distortion strains the crystal by up to 1.8% and shifts atoms by up to 0.07 Å, which is averaged out in the structure that is given."]}}